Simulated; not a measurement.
{"reaction": "CuI + Al(CH3)2Cl → CuCl + Al(CH3)2I", "what": "Exchange of ligands in the gas: I on Cu changes places with Cl on the Al of Al(CH3)2Cl.", "about": "One reaction of two uncharged molecules in the gas. The first is a precursor for atomic layer or chemical vapour deposition, a fragment of one or the product of its earlier exchanges, and the other a co-reactant, etchant, by-product or radical that it may meet. Such reactions run where doses overlap, and are only analogues of those on a surface. The reaction was listed by rule, so the same pair may react faster in another way, and its molecules may never have been made. Each is taken as a monomer, though some, such as BH3 and many of Al's, dimerise. Formulas show which atoms are joined, and no multiple bonds.", "method": {"program": "PySCF 2.15.1, in Gaussian basis sets with density fitting. Elements beyond Kr have scalar-relativistic core potentials, and lighter ones no relativity.", "search": "The learned potential OrbMol-v2 searched each molecule's shapes, conformers and spins. It sought the path from random guesses with the bonds half made, and by drawing the free molecules together, and followed each saddle down on both sides. Isomers of one complex are taken to interconvert freely.", "structures": "The lowest few forms of each molecule and the lowest path's saddles were relaxed in ωB97X-D3(BJ), in def2-TZVP with def2-SVP on C and H. So were that path's intermediates, and the reactants' complex and the deepest one where the potential binds them by over 34 kJ/mol, in one whole spin. That functional also gave the harmonic vibrations (by finite differences), the dipoles, the Mayer bond orders and the Hirshfeld charges, whose free atoms are spherical, spin-restricted Hartree–Fock ones.", "energies": "Single points on those structures in def2-TZVPD, with no counterpoise correction. ωB97M-V is the main method, and each molecule has the spin that is lowest in it. Open shells are unrestricted, and so is a singlet saddle, pair's complex or molecule with a partly filled d shell, where ωB97X-D3(BJ) finds that lower. Those states were tested for stability only in that functional, from which the others start. The d⁰ molecules of Cr, Ru and Os were tested too, unless a doubt says otherwise, but are taken as open shells only where all four functionals prefer that by 8 kJ/mol or more, since exact exchange favours it. Other singlet molecules are restricted and untested. r²SCAN has no exact exchange, and usually puts barriers too low. Spin–orbit coupling is left out, but for the levels of free O, OH and halogen atoms, which are from separate first-order PBE0 runs in our DFT code.", "CCSD(T)": "On restricted Hartree–Fock orbitals with a frozen core, in def2-TZVPP, plus MP2's change on going to def2-QZVPP. It isn't extrapolated to a complete basis. Transition metals' outer s and p shells, and the d shells of Ga to Br and In to I, are correlated in these valence bases with no counterpoise correction, which overbinds their saddles and complexes (by up to 26 kJ/mol, or 39%, in a few tests in MP2).", "thermal_terms": "Ideal gases at 1 bar, of rigid rotors with unscaled harmonic vibrations, each in one conformer. The entropy of modes under about 100 cm⁻¹ is damped by Grimme's formula. All the methods share these terms.", "rates": "Transition-state theory from the free reactants over each saddle, with Eckart's tunnelling. That is in series with their meeting, as hard spheres 5 Å across, and with the products' parting, by detailed balance with such a meeting (or for a single product, with its falling apart at kT/h). They're forward rates, in the limit of high pressure, with any complex in a steady state. An error of 10 kJ/mol changes one eightfold at 300 °C. The shared entropies' error can be tenfold too, and isn't in the spread."}, "known_errors": ["Against measurements on small molecules, ωB97M-V missed three of our five marks. Its reaction enthalpies are off by 7 kJ/mol on average (8%) in 27 cases with no transition metal, which passed, and by 20 (24%) in 14 with one, which missed. Its 16 rates of abstraction are off threefold on average, which passed. Its 12 other rates are off twentyfold, and their changes between like cases by 106%, which missed. The worst are its only two of transition metals: Ti(NMe2)4 with NH3 is ten million times too slow, for no known reason, and Fe(CO)4 with H2, which changes spin, 20,000 times too fast. Its 20 activation energies are off by 7 kJ/mol (42%), which missed. In that order CCSD(T), which lacks that Ti case, is off by 6%, 16%, elevenfold, eightfold and 21%. Four more cases have no calculated rate. Nearly all the rates are of silanes and germanes, and none is of Mo, W, Ru, Rh or Ir, nor of an exchange between centres, a silylation, an addition to an oxo or a transfer of O.", "In 47 random cases with a rate, most of them small, a separate search from other random starts gave one over ten times higher in 1 (2%), by 300,000 times, and over ten times lower in 2.", "DFT refines only the potential's lowest saddle for a stage, unless that fails. "], "molecules": {"CuI": {"spin": "singlet", "reacting_bonds": ["Cu–I 2.37 Å, order 1.04"], "charges_e": ["Cu +0.36"], "dipole_D": 5.15, "symmetry_number": 1}, "Al(CH3)2Cl": {"spin": "singlet", "reacting_bonds": ["Al–Cl 2.11 Å, order 1.14"], "charges_e": ["Al +0.58"], "dipole_D": 2.18, "symmetry_number": 2}, "CuCl": {"spin": "singlet", "reacting_bonds": ["Cu–Cl 2.08 Å, order 0.94"], "charges_e": ["Cu +0.42"], "dipole_D": 5.57, "symmetry_number": 1}, "Al(CH3)2I": {"spin": "singlet", "reacting_bonds": ["Al–I 2.47 Å, order 1.13"], "charges_e": ["Al +0.53"], "dipole_D": 2.25, "symmetry_number": 2}}, "reaction_enthalpy_at_298_K_kJ_mol": {"ωB97M-V": 55.6, "PW6B95-D3(BJ)": 57.9, "PBE0-D3(BJ)": 55.0, "r²SCAN-D4": 56.0, "CCSD(T)": 53.2, "range": "4.7 kJ/mol, 8% of their mean size", "signs": "agree"}, "of_which_zero_point_kJ_mol": -0.5, "reaction_entropy_at_298_K_J_mol_K": 0.3, "ωB97M-V_reaction_free_energy_at_1_bar_kJ_mol": {"100 °C": 55.5, "200 °C": 55.6, "300 °C": 55.7, "400 °C": 55.7}, "paths": [{"whole_spin": "singlet", "tries": 64, "path": "The lowest found. A lower one may exist.", "stages": [{"no_barrier": "On the potential the free reactants can fall together into an intermediate with both the old and the new bonds with no barrier. ωB97X-D3(BJ) single points at 24 places on that approach, from +1 to -185 kJ/mol over those molecules in their lowest spins, show none over 4 kJ/mol, though one between two of them wouldn't show, and that functional and basis tend to bind more than ωB97M-V does."}, {"no_barrier": "On the potential the free products can fall together into an intermediate with both the old and the new bonds with no barrier. ωB97X-D3(BJ) single points at 25 places on that approach, from +1 to -244 kJ/mol over those molecules in their lowest spins, show none over 4 kJ/mol, though one between two of them wouldn't show, and that functional and basis tend to bind more than ωB97M-V does."}], "lowest_complexes_found": [{"what": "an intermediate with both the old and the new bonds", "enthalpy_over_the_free_reactants_at_298_K_kJ_mol": {"ωB97M-V": -142.0, "PW6B95-D3(BJ)": -146.1, "PBE0-D3(BJ)": -148.5, "r²SCAN-D4": -157.8, "range": "15.8 kJ/mol, 11% of their mean size", "signs": "agree"}, "entropy_at_298_K_J_mol_K": -159.6, "parting": ["Cu–I 2.43 Å, order 0.81", "Al–Cl 2.33 Å, order 0.58"], "forming": ["Cu–Cl 2.20 Å, order 0.63", "Al–I 2.76 Å, order 0.47"], "charge_on_the_first_reactants_atoms_e": 0.19}, {"what": "the reactants' complex", "enthalpy_over_the_free_reactants_at_298_K_kJ_mol": {"ωB97M-V": -117.9, "PW6B95-D3(BJ)": -122.6, "PBE0-D3(BJ)": -126.2, "r²SCAN-D4": -141.0, "range": "23.1 kJ/mol, 18% of their mean size", "signs": "agree"}, "entropy_at_298_K_J_mol_K": -155.2, "parting": ["Cu–I 2.44 Å, order 0.78", "Al–Cl 2.12 Å, order 1.14"], "forming": ["Cu–Cl 3.70 Å, order 0.00", "Al–I 2.75 Å, order 0.51"], "other_bonds_between_the_two": ["Cu–Al 2.39 Å, order 0.28", "Cu–C 2.04 Å, order 0.58"], "charge_on_the_first_reactants_atoms_e": 0.22}]}], "rates": {"no_saddle": "The methods enter only by the reaction's free energy, so their agreement says nothing of the rate's error.", "°C": [100, 200, 300, 400], "log10_rate_constant_cm3_per_molecule_and_s": {"ωB97M-V": [-17.3, -15.6, -14.5, -13.8], "PW6B95-D3(BJ)": [-17.7, -15.9, -14.8, -13.9], "PBE0-D3(BJ)": [-17.3, -15.6, -14.5, -13.7], "r²SCAN-D4": [-17.4, -15.7, -14.6, -13.8], "CCSD(T)": [-17.0, -15.4, -14.3, -13.6], "range": [0.7, 0.5, 0.5, 0.3]}, "ωB97M-V_log10_chance_per_collision": [-7.8, -6.1, -5.1, -4.3], "ωB97M-V_limited_at_300_°C_by": "the products' parting, so this is only a ceiling, and the need to line up can make the real rate far lower"}, "doubts": ["Some of these results are doubtful; see the notes after them."], "notes_on_the_results": {"doubts": ["At 100 °C and 1 bar a complex's free energy in ωB97M-V is 82 kJ/mol under both the free reactants' and the products'. So once collisions have cooled it the pair can be held there, and the products may come far more slowly than this rate, which counts only free reactants."]}, "run_times": ["search over shapes, conformers and spins, with the learned potential OrbMol-v2, 4 runs (2 to 10 atoms): 8 to 28 s each on 4 vCPUs (AMD EPYC).", "ωB97X-D3(BJ) relaxations and vibrations, and single points in four functionals, in PySCF, 2 runs (2 atoms): 22 to 67 s each on 16 vCPUs (AMD EPYC).", "ωB97X-D3(BJ) relaxations and vibrations, and single points in four functionals, in PySCF, 2 runs (10 atoms): 141 to 277 s each on 4 vCPUs (AMD EPYC).", "search for a reaction's path, with the learned potential OrbMol-v2 (12 atoms): 251 s on 16 vCPUs (AMD EPYC).", "ωB97X-D3(BJ) single points along a path, in PySCF, 2 runs (12 atoms): 398 to 571 s each on 8 vCPUs (AMD EPYC).", "ωB97X-D3(BJ) relaxation of a complex, its vibrations, and single points in four functionals, in PySCF, 2 runs (12 atoms): 654 to 854 s each on 8 vCPUs (AMD EPYC).", "CCSD(T) in a triple-zeta basis, and MP2 in that and a quadruple-zeta one, in PySCF, 2 runs (2 atoms): 59 to 81 s each on 4 vCPUs (AMD EPYC).", "CCSD(T) in a triple-zeta basis, and MP2 in that and a quadruple-zeta one, in PySCF, 2 runs (10 atoms): 167 to 258 s each on 8 vCPUs (AMD EPYC)."]}